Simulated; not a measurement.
{"material": "P4/ncc Sr₃SiO₅(101) on Pnma BaH₂(001)", "family": "junctions of semiconductors and insulators", "design": {"substrate": "BaH2", "film": "Sr3SiO5", "fit": 1}, "method": "One abrupt interface between two stoichiometric slabs in vacuum, at 0 K, with the film strained to the substrate. Indices are on the axes of each space group's standard setting. Each crystal was relaxed beforehand in r²SCAN+rVV10 in VASP. The learned potential PET-MAD ranked its faces and endings, and with D3 chose the arrangement, and but for magnetic metals and some other magnets set the film's thinning and inner displacements and each slab's far face, which DFT holds as they are. r²SCAN+rVV10 in our DFT code (PAW, 480 eV, dipole correction) relaxed up to 6 Å on each side of the interface, and the same atoms of each slab alone, for up to three pairs of endings. The values are those of the pair with the highest work of separation less the cost of its two cuts, which is the potential's less what the bare slabs gain in DFT. Band edges are those of the unstrained bulk crystals in HSE06, plus any spin–orbit shift from r²SCAN in VASP, lined up by the atoms' potentials in each slab's middle, and followed to the interface along any field there.", "check_against_measurements": {"summary": "The valence offsets were compared with published measurements on 103 pairs, whatever face was measured, and the conduction offsets on 40, many of them derived from measured gaps. They were 0.91 and 0.93 eV off (root mean square). Half of the valence offsets were within 0.38 eV, but 19 missed by over 1 eV, and the worst by 3.9 eV. Sorted afterwards, those with a face that is said to be made neutral by a partly filled plane, or with a warning of a field, did no better than predicting no change, and those with a gap of over 6 eV were about 1.2 eV off. The work and the dipole are unchecked. About a fifth of the library was added after this comparison: most of its magnets, ordered alloys and semimetals, every crystal of over 24 atoms, and those with Pr, Nd or a noble gas.", "properties": {"valence offset": {"bar": "missed, with a mean error in a change of 0.92 eV, against a bar of 0.35 and 1.76 for predicting no change", "least_change_taken_as_resolved": "0.95 eV"}, "conduction offset": {"bar": "missed, with a mean error in a change of 0.70 eV, against a bar of 0.35 and 1.42 for predicting no change", "least_change_taken_as_resolved": "0.95 eV"}}}, "warnings": ["Only those faces of Sr₃SiO₅ that have small cells were tried, so it may have one of lower energy.", "Nothing tests how far the two crystals would react in time, or whether this interface could be grown. Other faces, endings or oxygen contents can give very different values."], "caution": "Some of these results are doubtful; see the notes after them.", "substrate": {"formula": "BaH2", "space_group": "Pnma", "lattice_lengths_A": [6.746, 4.127, 7.827], "face": "(001)", "cells_in_the_ending": 1, "outer_planes_before_relaxing": "H, Ba at 0.5 Å, H at 0.9 Å, H at 2.0 Å", "on_the_relaxed_bare_face": "each element's outermost atom lies at a depth of 0.0 Å for H and 0.3 Å for Ba", "hse06_gap_eV": 3.88, "r2scan_rvv10_gap_without_spin_orbit_coupling_eV": 3.29, "spin_orbit_coupling_included": true, "bare_ionisation_energy_eV": 4.52, "bare_electron_affinity_eV": 0.64}, "film": {"formula": "Sr3SiO5", "space_group": "P4/ncc", "lattice_lengths_A": [6.902, 6.902, 10.787], "face": "(101)", "cells_in_the_ending": 1, "outer_planes_before_relaxing": "O₃, Sr₂O at 1.1 Å, Sr₂Si₂O₂ at 1.4 Å, Sr₂O at 1.8 Å (the cut goes through a plane of O₄, and leaves it partly filled, with O₃)", "on_the_relaxed_bare_face": "each element's outermost atom lies at a depth of 0.0 Å for O, 0.5 Å for Sr and 1.2 Å for Si", "note": "The lattice lengths are the unstrained crystal's, and the bare levels the strained film's.", "hse06_gap_eV": 5.61, "r2scan_rvv10_gap_without_spin_orbit_coupling_eV": 4.64, "spin_orbit_coupling_included": true, "bare_ionisation_energy_eV": 5.94, "bare_electron_affinity_eV": 0.33}, "fit": "1 cell of Sr₃SiO₅(101) on 3 of BaH₂(001), with [010] along [100], in 83.5 Å² and 216 atoms; the film is strained by −2.3% and −3.3% in the plane and +1.5% along its normal", "values": {"valence_offset_eV": -0.45, "conduction_offset_eV": 1.28, "work_of_separation_J_per_m2": 1.12, "shortest_distance_across_A": 2.41, "interface_dipole_eV": 0.97, "alignment": "straddling (type I), with the lower conduction edge in BaH₂ and the higher valence edge in BaH₂"}, "standard_errors": {}, "definitions": {"valence_offset_eV": "The film's valence edge less the substrate's.", "conduction_offset_eV": "The film's conduction edge less the substrate's.", "work_of_separation_J_per_m2": "The energy to part the interface into two relaxed slabs, with the film still strained.", "shortest_distance_across_A": "The shortest distance between an atom of the substrate and one of the film.", "interface_dipole_eV": "How far joining raises the film's levels against the substrate's, from where a common vacuum level puts them."}, "search": ["the learned potential PET-MAD, with D3's dispersion, relaxed 32 placings of 2 pairs of endings, and has a work of separation of 1.12 J/m² for this one", "BaH₂ ends, before relaxing and in one cell of its face, in H, Ba at 0.5 Å, H at 0.9 Å, H at 2.0 Å", "Sr₃SiO₅ ends, before relaxing and in one cell of its face, in O₃, Sr₂O at 1.1 Å, Sr₂Si₂O₂ at 1.4 Å, Sr₂O at 1.8 Å (the cut goes through a plane of O₄, and leaves it partly filled, with O₃)"], "other_endings": ["in the same DFT with Sr₃SiO₅ ending in O₂, O at 0.5 Å, Sr₂O at 1.2 Å, Sr₂Si₂O₂ at 1.6 Å (the cut goes through a plane of O₄, and leaves it partly filled, with O₂), which ranks 0.06 J/m² behind: valence offset −0.43 eV, conduction offset +1.30 eV, dipole +1.00 eV and work of separation 1.11 J/m², with a bare ionisation energy of 5.95 eV for Sr₃SiO₅ and Sr–H nearest across (its joined cell's furthest atom, of H, moved 2.23 Å; less sure, for a rearranged joined cell and the start of a reaction or of mixing)"], "bonding": "shortest distance across 2.41 Å (Sr–H, the film's atom first); contacts within 1.17 times their covalent radii and 0.7 Å of both atoms' shortest: Sr–H 4.8 per nm² at 2.41–2.63 Å, O–Ba 8.4 per nm² at 2.55–3.23 Å, Si–Ba 1.2 per nm² at 3.45 Å", "structure": {"cell_A": [[0.0, 6.746, 0.0], [-12.382, 0.0, 0.0], [0.0, 0.0, 53.76]], "symbols": "H Ba H H Ba H H Ba H H Ba H H Ba H H Ba H H Ba H H Ba H H Ba H H Ba H H Ba H H Ba H H Ba H H Ba H H Ba H H Ba H H Ba H H Ba H H Ba H H Ba H H Ba H H Ba H H Ba H H Ba H H Ba H H Ba H H Ba H H Ba H H Ba H H Ba H O O O Sr Sr O O Sr Si Si Sr O O Sr Sr O O O O O O Sr Sr O O Sr Si Si Sr O O Sr Sr O O O O O O Sr Sr O O Sr Si Si Sr O O Sr Sr O O O O O O Sr Sr O O Sr Si Si Sr O O Sr Sr O O O O O O Sr Sr O O Sr Si Si Sr O O Sr Sr O O O O O O Sr Sr O O Sr Si Si Sr O O Sr Sr O O O O O O Sr Sr O O Sr Si Si Sr O O Sr Sr O O O", "substrate_atoms": 90, "positions_from_the_learned_potential_A": [[-7.21, 6.55, 7.28], [-5.15, 5.08, 7.51], [-5.16, 2.51, 7.71], [-7.22, 4.31, 8.87], [-7.22, 1.73, 9.16], [-5.16, 6.5, 9.77], [-5.16, 3.17, 10.81], [-7.22, 5.12, 11.33], [-7.22, 0.97, 11.68], [-5.16, 5.76, 12.75], [-5.16, 1.62, 13.1], [-7.22, 3.57, 13.63], [-7.22, 0.2, 14.69], [-5.16, 4.99, 15.23], [-5.16, 2.39, 15.57], [-7.22, 4.36, 16.67], [-7.22, 1.75, 17.01], [-5.16, 6.55, 17.55], [-5.16, 3.17, 18.61], [-7.22, 5.13, 19.14], [-7.22, 0.98, 19.48], [-5.14, 5.74, 20.55], [-5.16, 1.58, 20.89], [-7.15, 3.52, 21.34], [-7.22, 0.08, 22.35], [-5.22, 4.91, 23.0], [-5.08, 2.31, 23.35], [-7.23, 4.26, 24.27], [-7.4, 1.63, 24.66], [-5.05, 1.77, 26.26], [-3.08, 6.55, 7.28], [-1.03, 5.08, 7.51], [-1.03, 2.51, 7.71], [-3.09, 4.31, 8.87], [-3.09, 1.73, 9.16], [-1.04, 6.5, 9.77], [-1.03, 3.17, 10.81], [-3.09, 5.12, 11.33], [-3.1, 0.97, 11.68], [-1.03, 5.76, 12.75], [-1.03, 1.62, 13.1], [-3.1, 3.57, 13.63], [-3.1, 0.2, 14.69], [-1.03, 4.99, 15.23], [-1.03, 2.39, 15.57], [-3.1, 4.36, 16.67], [-3.1, 1.75, 17.01], [-1.03, 6.55, 17.55], [-1.03, 3.17, 18.61], [-3.1, 5.13, 19.14], [-3.1, 0.98, 19.48], [-1.05, 5.78, 20.57], [-1.02, 1.65, 20.9], [-3.11, 3.6, 21.52], [-3.06, 0.16, 22.5], [-1.03, 5.11, 23.09], [-1.02, 2.6, 23.28], [-3.34, 4.65, 24.93], [-2.9, 1.73, 24.68], [-0.98, 0.06, 24.95], [-11.34, 6.55, 7.28], [-9.28, 5.08, 7.51], [-9.28, 2.51, 7.71], [-11.35, 4.31, 8.87], [-11.35, 1.73, 9.16], [-9.29, 6.5, 9.77], [-9.29, 3.17, 10.81], [-11.35, 5.12, 11.33], [-11.35, 0.97, 11.68], [-9.29, 5.76, 12.75], [-9.29, 1.62, 13.1], [-11.35, 3.57, 13.63], [-11.35, 0.2, 14.69], [-9.29, 4.99, 15.23], [-9.29, 2.39, 15.57], [-11.35, 4.36, 16.67], [-11.35, 1.75, 17.01], [-9.29, 6.55, 17.55], [-9.29, 3.17, 18.61], [-11.35, 5.13, 19.14], [-11.35, 0.98, 19.48], [-9.3, 5.75, 20.54], [-9.29, 1.61, 20.89], [-11.4, 3.65, 21.53], [-11.44, 0.23, 22.38], [-9.32, 5.03, 23.06], [-9.34, 2.52, 23.2], [-11.18, 4.79, 25.62], [-11.29, 1.96, 24.74], [-9.52, 0.13, 24.64], [-12.25, 3.58, 46.28], [-9.67, 5.62, 46.48], [-5.31, 0.21, 46.2], [-2.8, 0.01, 45.64], [-8.98, 3.57, 45.99], [-6.8, 4.67, 45.57], [-0.71, 1.15, 45.6], [-5.54, 2.43, 45.13], [-5.5, 5.61, 45.31], [-11.93, 2.3, 45.36], [-11.63, 5.8, 45.4], [-4.16, 4.65, 45.45], [-10.45, 1.65, 45.31], [-8.33, 0.11, 45.16], [-2.09, 3.51, 44.91], [-12.26, 2.84, 43.83], [-7.59, 2.18, 44.09], [-5.68, 6.14, 43.76], [-3.43, 1.53, 43.87], [-1.78, 5.55, 43.84], [-9.65, 4.43, 43.61], [-0.94, 0.93, 42.78], [-7.2, 4.34, 42.81], [-11.32, 6.36, 42.81], [-5.05, 3.18, 42.59], [-10.0, 2.12, 42.63], [-3.77, 2.21, 42.41], [-9.97, 5.53, 42.46], [-3.8, 5.5, 42.28], [-8.7, 6.55, 42.46], [-2.44, 3.05, 42.02], [-6.64, 0.92, 42.05], [-0.36, 4.3, 42.0], [-4.16, 1.16, 41.22], [-11.94, 2.17, 41.07], [-10.21, 4.83, 40.99], [-7.89, 2.91, 40.89], [-6.16, 5.57, 40.81], [-1.57, 6.57, 40.66], [-11.51, 0.04, 39.84], [-5.33, 3.41, 39.85], [-3.34, 4.76, 39.82], [-9.39, 1.11, 39.55], [-1.94, 2.21, 39.54], [-1.96, 5.54, 39.47], [-8.16, 2.16, 39.46], [-8.18, 5.55, 39.39], [-0.73, 4.5, 39.38], [-6.77, 1.4, 39.1], [-4.8, 0.04, 39.07], [-10.99, 3.41, 39.09], [-8.55, 3.19, 38.27], [-3.95, 2.18, 38.12], [-2.21, 6.28, 38.04], [-12.3, 1.46, 37.94], [-10.55, 5.55, 37.86], [-5.96, 4.54, 37.71], [-9.71, 0.95, 36.91], [-3.52, 4.33, 36.89], [-7.73, 6.33, 36.88], [-1.4, 3.24, 36.59], [-6.32, 2.18, 36.58], [-0.16, 2.2, 36.52], [-6.35, 5.58, 36.52], [-0.19, 5.53, 36.44], [-5.12, 6.62, 36.43], [-11.16, 2.97, 36.16], [-2.99, 0.95, 36.14], [-9.18, 4.32, 36.12], [-0.56, 1.16, 35.32], [-8.35, 2.17, 35.17], [-6.61, 4.83, 35.09], [-4.3, 2.91, 34.99], [-2.56, 5.57, 34.91], [-10.35, 6.57, 34.76], [-7.92, 0.04, 33.94], [-1.73, 3.41, 33.96], [-12.13, 4.76, 33.92], [-5.79, 1.11, 33.65], [-10.72, 2.21, 33.64], [-10.75, 5.54, 33.57], [-4.56, 2.16, 33.57], [-4.58, 5.55, 33.5], [-9.51, 4.5, 33.49], [-3.18, 1.4, 33.2], [-1.2, 0.04, 33.17], [-7.4, 3.41, 33.19], [-4.95, 3.19, 32.37], [-0.36, 2.18, 32.22], [-11.0, 6.28, 32.14], [-8.7, 1.46, 32.04], [-6.89, 5.56, 32.05], [-2.41, 4.51, 31.66], [-6.1, 0.98, 31.1], [-12.31, 4.32, 30.91], [-4.08, 6.43, 30.89], [-10.19, 3.24, 30.63], [-2.7, 2.14, 30.76], [-8.94, 2.22, 30.62], [-2.71, 5.64, 30.52], [-8.9, 5.55, 30.58], [-1.45, 6.65, 30.56], [-7.56, 3.03, 30.36], [-11.73, 0.94, 30.19], [-5.55, 4.38, 30.3], [-9.24, 1.19, 29.39], [-4.75, 2.24, 29.25], [-2.94, 5.05, 29.01], [-0.84, 2.74, 29.11], [-11.39, 5.54, 28.87], [-6.67, 6.39, 29.2], [-4.43, 0.18, 28.1], [-10.49, 3.46, 27.94], [-8.46, 4.8, 28.09], [-2.3, 1.13, 27.45], [-7.22, 2.34, 27.93], [-7.09, 5.61, 27.81], [-1.0, 2.12, 27.6], [-0.85, 5.69, 27.33], [-5.84, 4.59, 27.57], [-12.0, 1.3, 27.31], [-9.82, 6.73, 27.12], [-3.77, 3.48, 27.41], [-1.26, 3.31, 26.52], [-9.19, 2.24, 26.35], [-7.25, 0.04, 26.72]], "relaxed_positions_A": [[-7.21, 6.55, 7.28], [-5.15, 5.08, 7.51], [-5.16, 2.51, 7.71], [-7.22, 4.31, 8.87], [-7.22, 1.73, 9.16], [-5.16, 6.5, 9.77], [-5.16, 3.17, 10.81], [-7.22, 5.12, 11.33], [-7.22, 0.97, 11.68], [-5.16, 5.76, 12.75], [-5.16, 1.62, 13.1], [-7.22, 3.57, 13.63], [-7.22, 0.2, 14.69], [-5.16, 4.99, 15.23], [-5.16, 2.39, 15.57], [-7.22, 4.36, 16.67], [-7.22, 1.75, 17.01], [-5.16, 6.55, 17.55], [-5.16, 3.17, 18.61], [-7.22, 5.13, 19.14], [-7.22, 0.98, 19.48], [-5.14, 5.71, 20.59], [-5.15, 1.58, 20.9], [-7.14, 3.52, 21.4], [-7.17, 0.04, 22.33], [-5.17, 4.9, 23.04], [-4.99, 2.3, 23.38], [-7.19, 4.28, 24.35], [-7.4, 1.61, 24.65], [-5.06, 1.81, 26.22], [-3.08, 6.55, 7.28], [-1.03, 5.08, 7.51], [-1.03, 2.51, 7.71], [-3.09, 4.31, 8.87], [-3.09, 1.73, 9.16], [-1.04, 6.5, 9.77], [-1.03, 3.17, 10.81], [-3.09, 5.12, 11.33], [-3.1, 0.97, 11.68], [-1.03, 5.76, 12.75], [-1.03, 1.62, 13.1], [-3.1, 3.57, 13.63], [-3.1, 0.2, 14.69], [-1.03, 4.99, 15.23], [-1.03, 2.39, 15.57], [-3.1, 4.36, 16.67], [-3.1, 1.75, 17.01], [-1.03, 6.55, 17.55], [-1.03, 3.17, 18.61], [-3.1, 5.13, 19.14], [-3.1, 0.98, 19.48], [-1.04, 5.73, 20.6], [-1.03, 1.63, 20.91], [-3.11, 3.6, 21.52], [-3.03, 0.06, 22.45], [-0.99, 5.07, 23.1], [-1.1, 2.55, 23.31], [-3.44, 5.44, 25.35], [-2.88, 1.46, 24.75], [-0.81, 0.01, 24.96], [-11.34, 6.55, 7.28], [-9.28, 5.08, 7.51], [-9.28, 2.51, 7.71], [-11.35, 4.31, 8.87], [-11.35, 1.73, 9.16], [-9.29, 6.5, 9.77], [-9.29, 3.17, 10.81], [-11.35, 5.12, 11.33], [-11.35, 0.97, 11.68], [-9.29, 5.76, 12.75], [-9.29, 1.62, 13.1], [-11.35, 3.57, 13.63], [-11.35, 0.2, 14.69], [-9.29, 4.99, 15.23], [-9.29, 2.39, 15.57], [-11.35, 4.36, 16.67], [-11.35, 1.75, 17.01], [-9.29, 6.55, 17.55], [-9.29, 3.17, 18.61], [-11.35, 5.13, 19.14], [-11.35, 0.98, 19.48], [-9.29, 5.72, 20.55], [-9.29, 1.59, 20.89], [-11.4, 3.61, 21.59], [-11.45, 0.17, 22.34], [-9.27, 5.01, 23.05], [-9.34, 2.5, 23.2], [-11.2, 4.75, 25.64], [-11.3, 1.98, 24.74], [-9.56, 0.11, 24.62], [-12.26, 3.58, 46.27], [-9.67, 5.62, 46.47], [-5.32, 0.21, 46.19], [-2.8, 0.0, 45.64], [-8.98, 3.57, 45.98], [-6.81, 4.67, 45.56], [-0.72, 1.14, 45.59], [-5.54, 2.43, 45.12], [-5.51, 5.6, 45.31], [-11.94, 2.3, 45.36], [-11.63, 5.79, 45.4], [-4.17, 4.65, 45.45], [-10.45, 1.64, 45.31], [-8.33, 0.11, 45.16], [-2.09, 3.51, 44.91], [-12.27, 2.84, 43.83], [-7.6, 2.18, 44.09], [-5.69, 6.14, 43.76], [-3.44, 1.53, 43.87], [-1.79, 5.55, 43.83], [-9.66, 4.43, 43.6], [-0.95, 0.93, 42.77], [-7.2, 4.34, 42.8], [-11.32, 6.36, 42.8], [-5.06, 3.18, 42.59], [-10.01, 2.12, 42.63], [-3.77, 2.21, 42.41], [-9.97, 5.53, 42.45], [-3.81, 5.5, 42.27], [-8.71, 6.55, 42.46], [-2.45, 3.05, 42.02], [-6.65, 0.92, 42.04], [-0.37, 4.3, 42.0], [-4.16, 1.16, 41.21], [-11.95, 2.17, 41.06], [-10.22, 4.83, 40.99], [-7.9, 2.91, 40.88], [-6.17, 5.57, 40.81], [-1.57, 6.57, 40.66], [-11.52, 0.03, 39.83], [-5.33, 3.41, 39.85], [-3.35, 4.76, 39.82], [-9.39, 1.11, 39.54], [-1.94, 2.21, 39.54], [-1.97, 5.54, 39.46], [-8.16, 2.16, 39.46], [-8.19, 5.55, 39.39], [-0.73, 4.5, 39.38], [-6.78, 1.4, 39.1], [-4.8, 0.04, 39.07], [-11.0, 3.41, 39.08], [-8.55, 3.19, 38.26], [-3.96, 2.18, 38.12], [-2.22, 6.27, 38.03], [-12.3, 1.46, 37.94], [-10.56, 5.55, 37.86], [-5.97, 4.54, 37.71], [-9.71, 0.95, 36.9], [-3.52, 4.32, 36.89], [-7.74, 6.33, 36.88], [-1.4, 3.24, 36.59], [-6.33, 2.18, 36.58], [-0.17, 2.2, 36.51], [-6.36, 5.58, 36.51], [-0.19, 5.53, 36.44], [-5.12, 6.62, 36.43], [-11.17, 2.97, 36.16], [-3.0, 0.95, 36.14], [-9.19, 4.32, 36.12], [-0.56, 1.16, 35.31], [-8.35, 2.17, 35.17], [-6.62, 4.83, 35.09], [-4.3, 2.91, 34.98], [-2.57, 5.57, 34.91], [-10.36, 6.57, 34.76], [-7.92, 0.03, 33.93], [-1.73, 3.41, 33.95], [-12.13, 4.76, 33.92], [-5.8, 1.11, 33.64], [-10.73, 2.21, 33.64], [-10.75, 5.54, 33.56], [-4.57, 2.16, 33.56], [-4.59, 5.55, 33.49], [-9.52, 4.5, 33.48], [-3.18, 1.4, 33.2], [-1.21, 0.04, 33.17], [-7.4, 3.41, 33.18], [-4.96, 3.19, 32.36], [-0.36, 2.18, 32.22], [-11.01, 6.27, 32.13], [-8.71, 1.46, 32.04], [-6.89, 5.55, 32.06], [-2.4, 4.51, 31.67], [-6.11, 0.98, 31.08], [-12.32, 4.32, 30.9], [-4.09, 6.42, 30.94], [-10.21, 3.23, 30.64], [-2.71, 2.13, 30.74], [-8.95, 2.22, 30.62], [-2.73, 5.64, 30.53], [-8.91, 5.55, 30.56], [-1.47, 6.64, 30.55], [-7.57, 3.04, 30.36], [-11.75, 0.94, 30.17], [-5.55, 4.38, 30.29], [-9.25, 1.19, 29.39], [-4.76, 2.21, 29.23], [-2.99, 5.03, 29.04], [-0.85, 2.78, 29.07], [-11.38, 5.54, 28.88], [-6.7, 6.38, 29.22], [-4.45, 0.16, 28.02], [-10.5, 3.44, 27.95], [-8.49, 4.8, 28.08], [-2.29, 1.1, 27.48], [-7.23, 2.34, 27.93], [-7.1, 5.6, 27.82], [-1.01, 2.13, 27.58], [-0.87, 5.66, 27.35], [-5.88, 4.56, 27.62], [-12.0, 1.32, 27.32], [-9.84, 6.72, 27.11], [-3.79, 3.48, 27.39], [-1.32, 3.27, 26.46], [-9.19, 2.23, 26.36], [-7.22, 0.03, 26.73]], "largest_force_eV_per_A": 0.065}, "notes_on_the_results": {"warnings": ["Sr₃SiO₅'s bare levels, and so the dipole, are those of its partly filled plane, and may be far from a real surface's. So may the line-up, where the crystals hardly bond.", "The joined cell has rearranged, moving an atom of H in BaH₂ by 2.2 Å, and another search could end elsewhere."]}, "run_times": ["structure search with the learned potential PET-MAD and D3 (216 atoms): 621 s on 16 vCPUs (AMD EPYC).", "r²SCAN+rVV10 potentials and edges of a bulk crystal in our DFT code, 2 runs (12 to 36 atoms): 6 to 10 s each on 16 vCPUs (AMD EPYC).", "HSE06 band edges of a bulk crystal in our DFT code (12 atoms): 14 s on 16 vCPUs (Intel Xeon).", "HSE06 band edges of a bulk crystal in our DFT code (36 atoms): 8 s on 60 vCPUs (AMD EPYC).", "r²SCAN+rVV10 relaxation of a slab in our DFT code, 5 runs (90 to 216 atoms): 36 to 1,369 s each on 16 vCPUs (AMD EPYC, Intel Xeon).", "r²SCAN+rVV10 single point of a slab in our DFT code, 5 runs (90 to 216 atoms): 24 to 211 s each on 16 vCPUs (AMD EPYC, Intel Xeon)."]}